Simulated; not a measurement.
{"formula": "ScNb4Te8", "space_group": "P6_3/mmc", "property": "Bader charges", "method": {"name": "r²SCAN+rVV10, with Bader's analysis of the density", "program": "our DFT code", "known_error": "In our tests on over 100 crystals, our DFT code's and VASP's mean charges of an element differed by 0.01 e in the median, and by about 0.3 e at most, in perchlorates, where our DFT code's match a calculation with all the electrons."}, "notes": ["Sites are numbered by element in the order of the structure's list, and are given only where an element's atoms differ by 0.05 e or more.", "A Bader charge is not an oxidation state: in a salt it's usually smaller, and in an alloy it also counts how the atoms share the space.", "Our own script averages the atoms' charges, and gives any maximum of the density on a bond between two like atoms of a non-metal or metalloid to those atoms.", "Electrons between the atoms, as in an electride, count as an atom's unless the density has a maximum there.", "The values leave out spin–orbit coupling."], "values": {"mean_charges_e": {"Sc": 1.62, "Nb": 1.13, "Te": -0.77}, "charges_of_unlike_sites_e": {"Te1": -0.63, "Te2": -0.81}, "mean_basin_volumes_Å3": {"Sc": 11.5, "Nb": 16.3, "Te": 33.5}}, "structure": {"cell": {"a": 7.471, "c": 14.268}, "sites": [["Sc", "2a", 0, 0, 0], ["Nb", "2b", 0, 0, 0.25], ["Nb", "6h", 0.4882, 0.9764, 0.25], ["Te", "4f", "1/3", "2/3", 0.1159], ["Te", "12k", 0.1703, 0.3406, 0.6271]], "relaxed_in": "r²SCAN+rVV10", "starting_structure": "a guess, made by putting other elements into another crystal's structure, and relaxing or resizing it with learned potentials"}, "ground_state": {"method": "r²SCAN+rVV10", "program": "our DFT code", "energy_above_hull_meV_per_atom": 0, "magnetic_order": "none"}, "run_times": {"this_property": ["Our DFT code, r²SCAN+rVV10 single point with Bader charges (26 atoms, 196 k-points): 45 s on 16 vCPUs (Intel Xeon)."]}}